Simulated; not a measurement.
{"material": "Pn-3m Cu₂O(110) on Imma Zn₂SnO₄(010) [spinel (110)]", "family": "junctions of semiconductors and insulators", "design": {"substrate": "Zn2SnO4", "film": "Cu2O", "fit": 1}, "method": "One abrupt interface between two stoichiometric slabs in vacuum, at 0 K, with the film strained to the substrate. Indices are on the axes of each space group's standard setting. Each crystal was relaxed beforehand in r²SCAN+rVV10 in VASP. The learned potential PET-MAD ranked its faces and endings, and with D3 chose the arrangement, and but for magnetic metals and some other magnets set the film's thinning and inner displacements and each slab's far face, which DFT holds as they are. r²SCAN+rVV10 in our DFT code (PAW, 480 eV, dipole correction) relaxed up to 6 Å on each side of the interface, and the same atoms of each slab alone, for up to three pairs of endings. The values are those of the pair with the highest work of separation less the cost of its two cuts, which is the potential's less what the bare slabs gain in DFT. Band edges are those of the unstrained bulk crystals in HSE06, plus any spin–orbit shift from r²SCAN in VASP, lined up by the atoms' potentials in each slab's middle, and followed to the interface along any field there.", "check_against_measurements": {"summary": "The valence offsets were compared with published measurements on 103 pairs, whatever face was measured, and the conduction offsets on 40, many of them derived from measured gaps. They were 0.91 and 0.93 eV off (root mean square). Half of the valence offsets were within 0.38 eV, but 19 missed by over 1 eV, and the worst by 3.9 eV. Sorted afterwards, those with a face that is said to be made neutral by a partly filled plane, or with a warning of a field, did no better than predicting no change, and those with a gap of over 6 eV were about 1.2 eV off. The work and the dipole are unchecked. About a fifth of the library was added after this comparison: most of its magnets, ordered alloys and semimetals, every crystal of over 24 atoms, and those with Pr, Nd or a noble gas.", "properties": {"valence offset": {"bar": "missed, with a mean error in a change of 0.92 eV, against a bar of 0.35 and 1.76 for predicting no change", "least_change_taken_as_resolved": "0.95 eV"}, "conduction offset": {"bar": "missed, with a mean error in a change of 0.70 eV, against a bar of 0.35 and 1.42 for predicting no change", "least_change_taken_as_resolved": "0.95 eV"}}}, "known_limit": "Our DFT code often warns that a k-mesh, which is shifted off Γ, lacks the crystal's symmetry. For 107 bulk crystals with that warning, the HSE06 gaps were within 0.1 eV of VASP's. Its effect on the slabs is untested.", "warnings": ["Zn₂SnO₄ is a small ordered cell, which stands for a crystal whose mixed atoms are usually disordered. Its gap and band edges may differ from a random one's by a few tenths of an eV.", "Nothing tests how far the two crystals would react in time, or whether this interface could be grown. Other faces, endings or oxygen contents can give very different values."], "caution": "Some of these results are doubtful; see the notes after them.", "substrate": {"formula": "Zn2SnO4", "space_group": "Imma", "lattice_lengths_A": [5.984, 6.236, 8.66], "face": "(010)", "cells_in_the_ending": 1, "outer_planes_before_relaxing": "Sn₂O₄, Zn₄O₄ at 1.7 Å", "on_the_relaxed_bare_face": "each element's outermost atom lies at a depth of 0.0 Å for O, 0.2 Å for Sn and 1.5 Å for Zn", "hse06_gap_eV": 2.82, "r2scan_rvv10_gap_without_spin_orbit_coupling_eV": 1.53, "spin_orbit_coupling_included": true, "bare_ionisation_energy_eV": 7.07, "bare_electron_affinity_eV": 4.25}, "film": {"formula": "Cu2O", "space_group": "Pn-3m", "lattice_lengths_A": [4.24, 4.24, 4.24], "face": "(110)", "cells_in_the_ending": 1, "outer_planes_before_relaxing": "Cu, Cu₂O₂ at 1.5 Å, Cu₂ at 3.0 Å (the cut goes through a plane of Cu₂, and leaves it partly filled, with Cu)", "on_the_relaxed_bare_face": "each element's outermost atom lies at a depth of 0.0 Å for Cu and 0.3 Å for O", "note": "The lattice lengths are the unstrained crystal's, and the bare levels the strained film's.", "hse06_gap_eV": 1.95, "r2scan_rvv10_gap_without_spin_orbit_coupling_eV": 0.79, "spin_orbit_coupling_included": true, "bare_ionisation_energy_eV": 5.36, "bare_electron_affinity_eV": 3.41}, "fit": "2 cells of Cu₂O(110) on 1 of Zn₂SnO₄(010), with [1-10] along [100], in 51.8 Å² and 208 atoms; the film is strained by +2.1% and −0.2% in the plane and −1.6% along its normal", "values": {"valence_offset_eV": 1.14, "conduction_offset_eV": 0.27, "work_of_separation_J_per_m2": 1.5, "shortest_distance_across_A": 1.97, "interface_dipole_eV": -0.57, "alignment": "staggered (type II), with the lower conduction edge in Zn₂SnO₄ and the higher valence edge in Cu₂O"}, "standard_errors": {}, "definitions": {"valence_offset_eV": "The film's valence edge less the substrate's.", "conduction_offset_eV": "The film's conduction edge less the substrate's.", "work_of_separation_J_per_m2": "The energy to part the interface into two relaxed slabs, with the film still strained.", "shortest_distance_across_A": "The shortest distance between an atom of the substrate and one of the film.", "interface_dipole_eV": "How far joining raises the film's levels against the substrate's, from where a common vacuum level puts them."}, "search": ["the learned potential PET-MAD, with D3's dispersion, relaxed 32 placings of 2 pairs of endings, and has a work of separation of 1.49 J/m² for this one", "Zn₂SnO₄ ends, before relaxing and in one cell of its face, in Sn₂O₄, Zn₄O₄ at 1.7 Å", "Cu₂O ends, before relaxing and in one cell of its face, in Cu, Cu₂O₂ at 1.5 Å, Cu₂ at 3.0 Å (the cut goes through a plane of Cu₂, and leaves it partly filled, with Cu)", "Zn₂SnO₄'s indices are on its ordered cell's axes, and its (010) is the (110) face of its parent spinel"], "other_endings": ["in the same DFT with Zn₂SnO₄ ending in Zn₄O₄, Sn₂O₄ at 1.6 Å, which ranks 0.39 J/m² behind: valence offset +1.27 eV, conduction offset +0.41 eV, dipole −0.51 eV and work of separation 1.11 J/m², with a bare ionisation energy of 7.14 eV for Zn₂SnO₄ and Cu–O nearest across (its joined cell's furthest atom, of Cu, moved 1.26 Å; less sure, for a rearranged joined cell and a rearranged bare slab)"], "bonding": "shortest distance across 1.97 Å (Cu–O, the film's atom first); contacts within 1.17 times their covalent radii and 0.7 Å of both atoms' shortest: Cu–O 7.7 per nm² at 1.97–2.17 Å, O–Sn 3.9 per nm² at 2.16–2.20 Å, Cu–Sn 3.9 per nm² at 2.70 Å", "structure": {"cell_A": [[5.984, 0.0, 0.0], [0.0, 8.66, 0.0], [0.0, 0.0, 60.48]], "symbols": "Zn Zn Zn Zn O O O O O O Sn Sn O O Zn Zn Zn Zn O O O O O O Sn Sn O O Zn Zn Zn Zn O O O O O O Sn Sn O O Zn Zn Zn Zn O O O O O O Sn Sn O O Zn Zn Zn Zn O O O O O O Sn Sn O O Zn Zn Zn Zn O O O O O O Sn Sn O O Zn Zn Zn Zn O O O O O O Sn Sn O O Zn Zn Zn Zn O O O O O O Sn Sn O O Cu Cu Cu O O Cu Cu Cu Cu O O Cu Cu Cu Cu O O Cu Cu Cu Cu O O Cu Cu Cu Cu O O Cu Cu Cu Cu O O Cu Cu Cu Cu O O Cu Cu Cu Cu O O Cu Cu Cu Cu O O Cu Cu Cu Cu O O Cu Cu Cu Cu O O Cu Cu Cu Cu O O Cu Cu Cu Cu O O Cu Cu Cu Cu O O Cu Cu Cu Cu O O Cu Cu Cu Cu O O Cu", "substrate_atoms": 112, "positions_from_the_learned_potential_A": [[1.5, 6.5, 7.17], [4.49, 6.49, 7.16], [0.0, 3.57, 7.36], [2.99, 0.75, 7.36], [1.45, 8.42, 6.93], [1.54, 4.57, 6.93], [4.53, 8.42, 6.93], [4.45, 4.57, 6.93], [2.99, 6.36, 8.48], [0.0, 6.63, 8.48], [2.99, 4.29, 8.32], [0.0, 0.03, 8.32], [2.99, 2.26, 8.51], [5.98, 2.07, 8.51], [4.49, 2.16, 10.02], [1.5, 2.16, 10.02], [2.99, 7.51, 10.05], [0.0, 5.48, 10.05], [4.38, 4.27, 9.97], [4.59, 0.06, 9.97], [1.6, 4.27, 9.97], [1.39, 0.06, 9.97], [5.98, 2.04, 11.45], [2.99, 2.29, 11.45], [0.0, 0.0, 11.53], [2.99, 4.33, 11.53], [0.0, 6.62, 11.63], [2.99, 6.37, 11.63], [1.5, 6.49, 13.08], [4.49, 6.49, 13.08], [0.0, 3.11, 13.08], [2.99, 1.22, 13.08], [1.4, 8.65, 13.08], [1.59, 4.34, 13.08], [4.59, 8.65, 13.08], [4.39, 4.34, 13.08], [2.99, 6.37, 14.54], [5.98, 6.62, 14.54], [2.99, 4.33, 14.64], [5.98, 0.0, 14.64], [2.99, 2.29, 14.75], [5.98, 2.04, 14.75], [4.49, 2.16, 16.2], [1.5, 2.16, 16.2], [2.99, 7.44, 16.2], [0.0, 5.55, 16.2], [4.39, 4.32, 16.2], [4.59, 0.01, 16.2], [1.59, 4.32, 16.2], [1.4, 0.01, 16.2], [0.0, 2.04, 17.66], [2.99, 2.29, 17.66], [0.0, 0.0, 17.76], [2.99, 4.33, 17.76], [5.98, 6.62, 17.87], [2.99, 6.37, 17.87], [1.5, 6.49, 19.32], [4.49, 6.49, 19.32], [5.98, 3.11, 19.32], [2.99, 1.22, 19.32], [1.4, 8.65, 19.32], [1.59, 4.34, 19.32], [4.59, 8.65, 19.32], [4.39, 4.34, 19.32], [2.99, 6.37, 20.77], [5.98, 6.62, 20.77], [2.99, 4.33, 20.88], [0.0, 0.0, 20.88], [2.99, 2.29, 20.98], [0.0, 2.04, 20.98], [4.49, 2.16, 22.44], [1.5, 2.16, 22.44], [2.99, 7.44, 22.44], [0.0, 5.55, 22.44], [4.39, 4.32, 22.44], [4.59, 0.01, 22.44], [1.59, 4.32, 22.44], [1.4, 0.01, 22.44], [0.0, 2.04, 23.89], [2.99, 2.29, 23.89], [0.0, 0.0, 24.0], [2.99, 4.33, 24.0], [0.0, 6.62, 24.1], [2.99, 6.37, 24.1], [1.49, 6.5, 25.54], [4.5, 6.49, 25.54], [0.0, 3.09, 25.56], [2.99, 1.24, 25.56], [1.4, 0.01, 25.56], [1.59, 4.32, 25.56], [4.59, 0.01, 25.56], [4.39, 4.32, 25.55], [2.99, 6.34, 26.96], [0.01, 6.65, 26.99], [2.99, 4.3, 27.1], [0.0, 0.04, 27.11], [2.99, 2.27, 27.26], [0.01, 2.07, 27.25], [4.49, 2.17, 28.71], [1.52, 2.15, 28.77], [2.96, 7.46, 28.53], [0.06, 5.58, 28.61], [4.44, 4.36, 28.64], [4.55, 8.66, 28.66], [1.62, 4.34, 28.69], [1.37, 8.64, 28.69], [5.97, 1.86, 30.11], [3.03, 2.5, 30.18], [5.88, 8.45, 30.22], [3.11, 4.52, 30.18], [5.95, 6.49, 30.33], [2.98, 6.51, 30.24], [4.46, 4.16, 53.55], [0.06, 5.76, 52.79], [2.9, 5.77, 52.78], [4.47, 2.39, 52.89], [1.48, 4.66, 52.92], [1.48, 3.53, 51.49], [4.48, 3.3, 51.25], [2.99, 5.69, 49.94], [5.96, 5.68, 49.95], [1.48, 2.41, 50.0], [4.48, 4.59, 49.91], [4.48, 3.44, 48.49], [1.49, 3.44, 48.49], [5.97, 5.61, 47.02], [2.98, 5.61, 47.02], [4.48, 2.35, 47.02], [1.48, 4.54, 47.02], [1.49, 3.44, 45.54], [4.48, 3.44, 45.54], [2.98, 5.61, 44.07], [5.97, 5.61, 44.07], [1.48, 2.35, 44.07], [4.48, 4.54, 44.07], [4.48, 3.44, 42.59], [1.49, 3.44, 42.59], [5.97, 5.61, 41.11], [2.98, 5.61, 41.12], [4.48, 2.35, 41.11], [1.48, 4.54, 41.12], [1.49, 3.44, 39.64], [4.48, 3.44, 39.64], [2.98, 5.61, 38.16], [5.97, 5.61, 38.16], [1.48, 2.35, 38.16], [4.48, 4.54, 38.16], [4.48, 3.44, 36.69], [1.49, 3.44, 36.69], [5.94, 5.7, 35.26], [2.96, 5.69, 35.34], [4.5, 2.45, 35.14], [1.45, 4.62, 35.3], [1.58, 3.38, 33.93], [4.42, 3.39, 33.55], [2.98, 5.32, 32.8], [5.86, 5.55, 32.19], [1.59, 2.15, 32.6], [4.42, 4.35, 31.93], [0.11, 3.09, 31.66], [4.46, 8.49, 53.55], [0.06, 1.43, 52.79], [2.9, 1.44, 52.78], [4.47, 6.72, 52.89], [1.48, 0.33, 52.92], [1.48, 7.86, 51.49], [4.48, 7.63, 51.25], [2.99, 1.36, 49.94], [5.96, 1.35, 49.95], [1.48, 6.74, 50.0], [4.48, 0.26, 49.91], [4.48, 7.77, 48.49], [1.49, 7.77, 48.49], [5.97, 1.28, 47.02], [2.98, 1.28, 47.02], [4.48, 6.68, 47.02], [1.48, 0.21, 47.02], [1.49, 7.77, 45.54], [4.48, 7.77, 45.54], [2.98, 1.28, 44.07], [5.97, 1.28, 44.07], [1.48, 6.68, 44.07], [4.48, 0.21, 44.07], [4.48, 7.77, 42.59], [1.49, 7.77, 42.59], [5.97, 1.28, 41.11], [2.98, 1.28, 41.12], [4.48, 6.68, 41.11], [1.48, 0.21, 41.12], [1.49, 7.77, 39.64], [4.48, 7.77, 39.64], [2.98, 1.28, 38.16], [5.97, 1.28, 38.16], [1.48, 6.68, 38.16], [4.48, 0.21, 38.16], [4.48, 7.77, 36.69], [1.49, 7.77, 36.69], [0.01, 1.39, 35.29], [3.0, 1.42, 35.3], [4.44, 6.78, 35.14], [1.52, 0.34, 35.33], [1.44, 7.68, 34.05], [4.5, 7.67, 33.5], [3.14, 1.29, 31.89], [0.27, 0.83, 32.72], [1.44, 6.33, 32.85], [4.62, 0.06, 31.97], [2.27, 7.67, 31.64]], "relaxed_positions_A": [[1.5, 6.5, 7.17], [4.49, 6.49, 7.16], [0.0, 3.57, 7.36], [2.99, 0.75, 7.36], [1.45, 8.42, 6.93], [1.54, 4.57, 6.93], [4.53, 8.42, 6.93], [4.45, 4.57, 6.93], [2.99, 6.36, 8.48], [0.0, 6.63, 8.48], [2.99, 4.29, 8.32], [0.0, 0.03, 8.32], [2.99, 2.26, 8.51], [5.98, 2.07, 8.51], [4.49, 2.16, 10.02], [1.5, 2.16, 10.02], [2.99, 7.51, 10.05], [0.0, 5.48, 10.05], [4.38, 4.27, 9.97], [4.59, 0.06, 9.97], [1.6, 4.27, 9.97], [1.39, 0.06, 9.97], [5.98, 2.04, 11.45], [2.99, 2.29, 11.45], [0.0, 0.0, 11.53], [2.99, 4.33, 11.53], [0.0, 6.62, 11.63], [2.99, 6.37, 11.63], [1.5, 6.49, 13.08], [4.49, 6.49, 13.08], [0.0, 3.11, 13.08], [2.99, 1.22, 13.08], [1.4, 8.65, 13.08], [1.59, 4.34, 13.08], [4.59, 8.65, 13.08], [4.39, 4.34, 13.08], [2.99, 6.37, 14.54], [5.98, 6.62, 14.54], [2.99, 4.33, 14.64], [5.98, 0.0, 14.64], [2.99, 2.29, 14.75], [5.98, 2.04, 14.75], [4.49, 2.16, 16.2], [1.5, 2.16, 16.2], [2.99, 7.44, 16.2], [0.0, 5.55, 16.2], [4.39, 4.32, 16.2], [4.59, 0.01, 16.2], [1.59, 4.32, 16.2], [1.4, 0.01, 16.2], [0.0, 2.04, 17.66], [2.99, 2.29, 17.66], [0.0, 0.0, 17.76], [2.99, 4.33, 17.76], [5.98, 6.62, 17.87], [2.99, 6.37, 17.87], [1.5, 6.49, 19.32], [4.49, 6.49, 19.32], [5.98, 3.11, 19.32], [2.99, 1.22, 19.32], [1.4, 8.65, 19.32], [1.59, 4.34, 19.32], [4.59, 8.65, 19.32], [4.39, 4.34, 19.32], [2.99, 6.37, 20.77], [5.98, 6.62, 20.77], [2.99, 4.33, 20.88], [0.0, 0.0, 20.88], [2.99, 2.29, 20.98], [0.0, 2.04, 20.98], [4.49, 2.16, 22.44], [1.5, 2.16, 22.44], [2.99, 7.44, 22.44], [0.0, 5.55, 22.44], [4.39, 4.32, 22.44], [4.59, 0.01, 22.44], [1.59, 4.32, 22.44], [1.4, 0.01, 22.44], [0.0, 2.04, 23.89], [2.99, 2.29, 23.89], [0.0, 0.0, 24.0], [2.99, 4.33, 24.0], [0.0, 6.62, 24.1], [2.99, 6.37, 24.1], [1.49, 6.5, 25.54], [4.49, 6.49, 25.55], [-0.0, 3.1, 25.56], [2.99, 1.23, 25.56], [1.4, 0.01, 25.55], [1.59, 4.32, 25.55], [4.59, 0.01, 25.55], [4.39, 4.32, 25.55], [2.99, 6.34, 26.96], [0.0, 6.66, 26.98], [2.99, 4.3, 27.1], [-0.0, 0.04, 27.11], [2.99, 2.27, 27.25], [0.0, 2.06, 27.24], [4.49, 2.18, 28.72], [1.52, 2.15, 28.77], [2.96, 7.46, 28.55], [0.04, 5.58, 28.62], [4.42, 4.37, 28.64], [4.55, 8.65, 28.66], [1.61, 4.35, 28.68], [1.37, 8.65, 28.67], [5.97, 1.86, 30.1], [3.03, 2.5, 30.17], [5.88, 8.46, 30.23], [3.08, 4.52, 30.19], [5.95, 6.5, 30.34], [2.98, 6.51, 30.25], [4.47, 4.12, 53.57], [0.06, 5.72, 52.81], [2.9, 5.72, 52.8], [4.47, 2.35, 52.91], [1.48, 4.62, 52.94], [1.49, 3.49, 51.51], [4.48, 3.26, 51.27], [3.0, 5.64, 49.96], [5.97, 5.64, 49.97], [1.49, 2.37, 50.02], [4.48, 4.55, 49.93], [4.48, 3.4, 48.51], [1.49, 3.4, 48.51], [5.98, 5.57, 47.04], [2.99, 5.57, 47.04], [4.48, 2.31, 47.04], [1.49, 4.5, 47.04], [1.49, 3.4, 45.56], [4.48, 3.4, 45.56], [2.98, 5.57, 44.09], [5.98, 5.57, 44.09], [1.49, 2.31, 44.09], [4.48, 4.5, 44.09], [4.48, 3.4, 42.61], [1.49, 3.4, 42.61], [5.98, 5.57, 41.13], [2.99, 5.57, 41.14], [4.48, 2.31, 41.14], [1.49, 4.5, 41.14], [1.49, 3.4, 39.66], [4.48, 3.4, 39.66], [2.98, 5.57, 38.18], [5.98, 5.57, 38.18], [1.49, 2.31, 38.18], [4.48, 4.5, 38.18], [4.48, 3.4, 36.71], [1.49, 3.4, 36.71], [5.93, 5.67, 35.25], [2.97, 5.66, 35.34], [4.53, 2.43, 35.14], [1.45, 4.59, 35.33], [1.55, 3.38, 33.94], [4.5, 3.41, 33.56], [3.0, 5.3, 32.77], [5.88, 5.52, 32.2], [1.63, 2.16, 32.59], [4.43, 4.34, 31.92], [0.16, 3.1, 31.64], [4.47, 8.45, 53.57], [0.06, 1.39, 52.81], [2.9, 1.39, 52.8], [4.47, 6.68, 52.91], [1.48, 0.29, 52.94], [1.49, 7.82, 51.51], [4.48, 7.59, 51.27], [3.0, 1.31, 49.96], [5.97, 1.31, 49.97], [1.49, 6.7, 50.02], [4.48, 0.22, 49.93], [4.48, 7.73, 48.51], [1.49, 7.73, 48.51], [5.98, 1.24, 47.04], [2.99, 1.24, 47.04], [4.48, 6.64, 47.04], [1.49, 0.17, 47.04], [1.49, 7.73, 45.56], [4.48, 7.73, 45.56], [2.98, 1.24, 44.09], [5.98, 1.24, 44.09], [1.49, 6.64, 44.09], [4.48, 0.17, 44.09], [4.48, 7.73, 42.61], [1.49, 7.73, 42.61], [5.98, 1.24, 41.13], [2.99, 1.24, 41.14], [4.48, 6.64, 41.14], [1.49, 0.17, 41.14], [1.49, 7.73, 39.66], [4.48, 7.73, 39.66], [2.98, 1.24, 38.18], [5.98, 1.24, 38.18], [1.49, 6.64, 38.18], [4.48, 0.17, 38.18], [4.48, 7.73, 36.71], [1.49, 7.73, 36.71], [0.03, 1.36, 35.28], [3.04, 1.37, 35.29], [4.44, 6.76, 35.14], [1.54, 0.31, 35.36], [1.48, 7.67, 34.06], [4.47, 7.71, 33.53], [3.16, 1.27, 31.95], [0.33, 0.81, 32.69], [1.44, 6.3, 32.86], [4.65, 0.07, 31.98], [2.19, 7.68, 31.62]], "largest_force_eV_per_A": 0.051}, "notes_on_the_results": {"warnings": ["Cu₂O's bare levels, and so the dipole, are those of its partly filled plane, and may be far from a real surface's. So may the line-up, where the crystals hardly bond.", "The joined cell has rearranged, moving an atom of Cu in Cu₂O by 1.6 Å, and another search could end elsewhere.", "Alone, the slab of Cu₂O has rearranged, moving an atom of Cu by 1.9 Å. Its bare levels are that slab's, and the work is measured against it."]}, "run_times": ["structure search with the learned potential PET-MAD and D3 (208 atoms): 685 s on 16 vCPUs (AMD EPYC).", "r²SCAN+rVV10 potentials and edges of a bulk crystal in our DFT code, 2 runs (6 to 14 atoms): 6 to 10 s each on 16 vCPUs (AMD EPYC).", "HSE06 band edges of a bulk crystal in our DFT code, 2 runs (6 to 14 atoms): 9 to 15 s each on 16 vCPUs (AMD EPYC).", "r²SCAN+rVV10 relaxation of a slab in our DFT code, 5 runs (96 to 208 atoms): 84 to 2,115 s each on 16 vCPUs (AMD EPYC, Intel Xeon).", "r²SCAN+rVV10 single point of a slab in our DFT code, 2 runs (208 atoms): 392 to 545 s each on 60 vCPUs (Intel Xeon).", "r²SCAN+rVV10 single point of a slab in our DFT code, 3 runs (96 to 112 atoms): 70 to 264 s each on 16 vCPUs (AMD EPYC, Intel Xeon)."]}